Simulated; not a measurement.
{"formula": "InSb2Se4Cl", "space_group": "C2/m", "property": "Bader charges", "method": {"name": "r²SCAN+rVV10, with Bader's analysis of the density", "program": "our DFT code", "known_error": "In our tests on over 100 crystals, our DFT code's and VASP's mean charges of an element differed by 0.01 e in the median, and by about 0.3 e at most, in perchlorates, where our DFT code's match a calculation with all the electrons."}, "notes": ["Sites are numbered by element in the order of the structure's list, and are given only where an element's atoms differ by 0.05 e or more.", "A Bader charge is not an oxidation state: in a salt it's usually smaller, and in an alloy it also counts how the atoms share the space.", "Our own script averages the atoms' charges, and gives any maximum of the density on a bond between two like atoms of a non-metal or metalloid to those atoms.", "The values leave out spin–orbit coupling.", "The remaining notes are on the crystal's structure and ground state.", "The gap in r²SCAN+rVV10 is typically 20 to 30% too narrow, by our tests."], "structure": {"cell": {"a": 20.765, "b": 3.984, "c": 11.861, "beta": 117.77}, "sites": [["In", "4i", 0.1636, 0, 0.4449], ["Sb", "4i", 0.2018, 0, 0.0926], ["Sb", "4i", 0.451, 0, 0.2277], ["Se", "4i", 0.0385, 0, 0.2235], ["Se", "4i", 0.1811, 0, 0.8568], ["Se", "4i", 0.2884, 0, 0.6572], ["Se", "4i", 0.4042, 0, 0.9813], ["Cl", "4i", 0.3903, 0, 0.4684]], "relaxed_in": "r²SCAN+rVV10", "starting_structure": "a guess, made by putting other elements into another crystal's structure, and relaxing or resizing it with learned potentials"}, "values": {"mean_charges_e": {"In": 1.35, "Sb": 1.04, "Se": -0.69, "Cl": -0.69}, "charges_of_unlike_sites_e": {"Se1": -0.64, "Se2": -0.71, "Se3": -0.82, "Se4": -0.58}, "mean_basin_volumes_Å3": {"In": 16.2, "Sb": 24.4, "Se": 29.4, "Cl": 32.1}}, "ground_state": {"method": "r²SCAN+rVV10", "program": "our DFT code", "energy_above_hull_meV_per_atom": 0, "magnetic_order": "none"}, "run_times": {"this_property": ["Our DFT code, r²SCAN+rVV10 single point with Bader charges (16 atoms, 90 k-points): 28 s on 16 vCPUs (Intel Xeon)."]}}